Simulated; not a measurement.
{"film": "amorphous In–Ga–Zn oxide (In:Ga:Zn = 1:2:1)", "defect": "one added O", "series": "Added O atoms in amorphous In–Ga–Zn oxide (In:Ga:Zn = 1:2:1), from site to site", "method": "Plane-wave PAW DFT in our DFT code, at the one k-point (¼, ¼, ¼) and at the film's own fixed lattice. r²SCAN found the structures, with the middle of a smooth cutoff at 330 eV in the searches and then at 540 eV. HSE06, DD-PBE0 and HISS are single points at those structures, at 510 eV. DD-PBE0 has 1/ε∞ = 0.287 of exact exchange, by the film's calculated ε∞, and HISS is a double range-separated hybrid. An even number of electrons was relaxed without spin, and then tested for a lower magnetic state in r²SCAN, but in the hybrids only at a peroxide's saddles with a narrow gap. \"HSE06, relaxed\" is no single point, but has each structure converged again in HSE06. At each charge DFT relaxed starting structures about the site. Where a first round of those gave a form of the wanted sort, with an even number of electrons, a learned potential proposed more. The lowest form of that sort was taken, which needn't be the lowest in the cell. Where hops were searched, it then settled, step by step, into any lower minimum that it reaches with its charge kept, either over less than 0.2 eV or, if that minimum is no hop away, by a way no higher than its lowest hop. The film wasn't annealed about it. At −2 the added O is an oxide ion like the rest, and is taken to be the one that is left over when all O are matched to the perfect film's sites by the least movement. At 0 two O are bonded, as a peroxide. The first starts lay within about 3.5 Å of the chosen O, and were followed wherever they relaxed to. The charge −1, which has one hole within 4.2 Å of the added O, was searched from their forms. A single hole counts as trapped if two atoms have at least 0.45 of its spin in r²SCAN, by Hirshfeld's moments. r²SCAN tends to spread a hole, and to distort the film too little about it. It may find none where a hybrid would, and the hybrids' single points may bind one too weakly. That, or a missed form, would make the correlation energy U too low. So a hole was also relaxed in HSE06 directly, with the metals pushed back from one O near the defect, and the spin set there. It began from r²SCAN's lowest minimum, or from the form with no hole, and r²SCAN's starts may include its result. In \"HSE06, relaxed\", levels and comparisons between sites take the lower of the two forms, unless that hole went over 4.2 Å away. Where it's over 0.1 eV the lower, those comparisons leave out the other methods' values that involve this charge, as a film's means always do. They leave out those values in every method where HSE06's hole didn't stay at the defect, and r²SCAN's lies over 0.2 eV above one that spread or went elsewhere. A hop moves the defect by over 1.5 Å, or changes which anions are bonded to each other. It keeps its charge all the way, and in r²SCAN has a barrier back of at least 0.15 eV. Ways on which the charge leaves for a band weren't aimed at, and don't count. An oxide ion often moves by pushing on the next, so any O within 3 Å of it may make that move. But where the spare's own place moves no more than 1.5 Å, it's called a rearrangement, and isn't ranked among the ion's hops. A peroxide's paths were searched without spin, so a lower one on which its two holes part would be missed. A hop's barrier is r²SCAN's highest saddle over the start, with no zero-point energy or correction for images. Where it has several, those within 0.1 eV of that one were tested too, and some lower ones, as where its prefactor is large. So was every saddle at which a peroxide's bond is over 1.6 Å long, or shared with a third O, as the hybrids raise those. Its rate adds the waiting time over any of them that lengthens the wait by a quarter or more in some method. An untested one may still be the slowest. A rate is along that one way, and counts no time in any minimum but the start. A hop's end may fall further. A single hop may be undone, so these aren't the activation energies of diffusion. Climbing-image nudged elastic bands (NEBs) ran towards the likeliest neighbouring minima. A saddle was sought at each hump, and any that converged was relaxed down both sides, until saddles, or NEBs with no hump, joined the two ends, or a few rounds had run. The lowest hops found are given, with each sort of end in turn. Rates are from harmonic transition-state theory with quantum modes and no thermal expansion, times Skodje and Truhlar's tunnelling factor for a parabolic barrier. A prefactor is one saddle's rate divided by exp(−barrier/kT), so it includes the zero-point energy, which the barrier leaves out. Every method's rate has r²SCAN's prefactor, in which any other mode within 15 cm⁻¹ of zero counts as 15. The modes are the whole cell's, at the lower cutoff. Structures and charges are r²SCAN's. A way that was still unjoined after a few rounds of NEBs was dropped, unless those put it under every joined hop, in which case more were run. In, Ga and Zn count as bonded to O, F or N within 2.65, 2.35 and 2.5 Å, and to Cl within 0.35 more. Two anions are bonded within 2.1 Å, or 2.3 with Cl. A metal's count of O leaves out an added O₂. Its bond to O is broken or made if it passes that length by 0.15 Å on both sides.", "film's_making": "The film is modelled by 8 cubic, periodic and stoichiometric cells of 171 atoms, with no surface and no hydrogen of their own. A learned potential cooled each from a melt, at 10 K/ps from 1,900 to 700 K, at no pressure. r²SCAN relaxed the cells to zero pressure, though a cube keeps a shear stress of about 1 GPa, and aged them: it put a vacancy (neutral, and +2) or a proton at each O, or a hydride beside each metal atom, relaxed, undid that and relaxed again, and kept any form that was over 0.04 eV lower with no O–O or metal–metal bond. A wider search can still find lower ones. A sputtered or ALD film isn't made so, and its structure may differ.", "known_errors": "At 14 sites of seven such defects in two compositions, r²SCAN's search was repeated with about twice the starts and paths. Two, of F and Cl in an O's place, found lower starts and hadn't ended. Of the others' 14 lowest barriers, eight stayed within 0.05 eV, and six fell, by 3 to 23%, so a lower hop is often missed. Converged again in cells four times as large, in r²SCAN at the lower cutoff, 13 barriers moved by 0.06 eV (root mean square; 4% of their mean), and one of them by about 20%. Another, which moves 26 atoms, didn't converge there. At the same structures, 94 r²SCAN barriers, none of them O₂'s, differed in VASP by 0.05 eV (root mean square; 4% of their mean), and the oxide ion's by 9%. Against the RPA at the same structures, 131 barriers of F, Cl, N₂ and the oxide ion differed by 8% in r²SCAN, 4% in HSE06, 5% in DD-PBE0 and 14% in HISS (root mean squares, over their mean of 1.3 eV). But 31 of a peroxide were on average 5% under the RPA's in r²SCAN, and 28% over it in HSE06, 33% in DD-PBE0 and 55% in HISS. These defects' prefactors weren't tested, and nor was the harmonic approximation.", "lab_check": "We know of no measured barrier or rate that is surely this defect's, so these values are unchecked.", "cell": {"atoms": "In18 Ga36 Zn18 O99", "side_Å": 12.83, "film's_density_g/cm³": 5.66}, "site": "cell 3, site 118, an O that was chosen at random, apart from its cell's others", "charges": [{"charge": "−2", "start": {"it_is": "an oxide ion", "its_anions": [{"atom": "O", "its_metals_(and_how_many_O_each_has)": "Ga at 1.89 Å (5 O), Ga at 1.89 Å (4 O), Ga at 1.96 Å (5 O), Zn at 2.22 Å (4 O)", "Bader_charge_e": -1.34}]}, "other_charges'_lowest_forms,_with_electrons_at_the_conduction_edge": {"0": {"away_Å": 1.8, "over_this_start,_with_that_move_but_no_barrier_eV": {"r²SCAN": 1.9, "HSE06": 2.35, "DD-PBE0": 3.26, "HISS": 3.23, "HSE06, relaxed": 2.39}}, "−1": {"away_Å": 0.3, "over_this_start,_with_that_move_but_no_barrier_eV": {"r²SCAN": 1.15, "HSE06": 1.52, "DD-PBE0": 1.96, "HISS": 1.91, "HSE06, relaxed": 1.54}}}, "search": "43 relaxations at neighbouring places, 22 NEBs and 20 saddles, some of which may be the same", "hops": [{"hop": "the spare oxide ion moves on", "the_spare's_place_moves,_whichever_O_takes_it,_by_Å": 3.35, "saddles_on_the_way": 2, "film's_change": {"furthest_move": "O by 1.69 Å", "move_over_0.5_Å": "6 O, 1 Ga, 2 Zn and 1 In", "bonds_broken": "4 Ga–O and 3 Zn–O", "bonds_made": "3 In–O, 2 Ga–O and 3 Zn–O"}, "saddle": {"its_unstable_mode_moves_most": "O", "moving_O's_metals": "Ga at 1.81 Å (5 O), Zn at 1.87 Å (4 O), Zn at 1.92 Å (4 O)", "atoms_within_3.5_Å_of_the_moving_O_xyz": "O 0.00 0.00 0.00; Ga -1.59 -0.35 0.77; Zn 1.40 -1.19 -0.38; Zn 0.76 1.74 -0.29; O 2.27 0.56 -0.88; O -1.19 0.98 2.05; O -2.42 -0.28 -1.07; O -1.13 -2.08 1.40; O -0.96 2.42 -1.07; O 0.44 -2.17 -1.89; Ga -1.38 -1.69 -1.98; Ga -1.83 1.16 -2.13; O 1.28 -0.87 2.73; Ga 0.27 0.59 3.08; O -1.03 -0.18 -3.20; O 1.77 -2.81 0.71", "imaginary_wavenumber_cm⁻¹": 64}, "end": {"it_is": "an oxide ion", "its_anions": [{"atom": "O", "its_metals_(and_how_many_O_each_has)": "Ga at 1.79 Å (4 O), Ga at 1.97 Å (6 O), Zn at 1.98 Å (4 O), Zn at 2.45 Å (4 O)", "Bader_charge_e": -1.32}]}, "end_over_the_start_eV": {"r²SCAN": -0.06, "HSE06": -0.01, "DD-PBE0": 0.0, "HISS": 0.1, "HSE06, relaxed": -0.01}, "barrier_eV": {"r²SCAN": 0.5, "HSE06": 0.58, "DD-PBE0": 0.59, "HISS": 0.68, "HSE06, relaxed": 0.58}, "barrier's_range_across_methods": {"eV": 0.18, "percent_of_their_mean": 31}, "zero-point_change_eV": -0.05, "rates": {"100 °C": {"prefactor_THz": 37.0, "log10_of_the_rate_per_second": {"r²SCAN": 6.8, "HSE06": 5.7, "DD-PBE0": 5.5, "HISS": 4.4, "HSE06, relaxed": 5.7}, "range_in_decades": 2.4}, "250 °C": {"prefactor_THz": 33.0, "log10_of_the_rate_per_second": {"r²SCAN": 8.7, "HSE06": 7.9, "DD-PBE0": 7.8, "HISS": 7.0, "HSE06, relaxed": 7.9}, "range_in_decades": 1.7}, "400 °C": {"prefactor_THz": 31.0, "log10_of_the_rate_per_second": {"r²SCAN": 9.8, "HSE06": 9.2, "DD-PBE0": 9.0, "HISS": 8.4, "HSE06, relaxed": 9.1}, "range_in_decades": 1.4}}}, {"hop": "the spare oxide ion moves on", "the_spare's_place_moves,_whichever_O_takes_it,_by_Å": 3.92, "saddles_on_the_way": 3, "film's_change": {"furthest_move": "O by 1.95 Å", "move_over_0.5_Å": "3 O and 1 Zn", "bonds_broken": "2 Ga–O and 3 Zn–O", "bonds_made": "1 In–O and 3 Zn–O"}, "saddle": {"its_unstable_mode_moves_most": "O", "moving_O's_metals": "Ga at 1.78 Å (4 O), Ga at 1.78 Å (4 O)", "atoms_within_3.5_Å_of_the_moving_O_xyz": "O 0.00 0.00 0.00; Ga -1.03 -0.56 -1.34; Ga 0.97 -0.98 1.13; O -0.01 0.36 -2.66; O 0.84 -2.58 0.09; O -0.04 0.86 2.65; Ga 1.79 0.31 -2.16; O -0.53 2.76 0.32; O -2.79 -0.47 -0.81; O 2.45 1.40 -0.83; Ga -1.23 2.06 1.93; O 2.69 -0.42 1.49; O 0.35 -1.90 2.60; O -1.02 -2.23 -2.25", "imaginary_wavenumber_cm⁻¹": 92}, "end": {"it_is": "an oxide ion", "its_anions": [{"atom": "O", "its_metals_(and_how_many_O_each_has)": "Ga at 1.83 Å (4 O), Ga at 1.88 Å (4 O), In at 2.26 Å (5 O)", "Bader_charge_e": -1.3}]}, "end_over_the_start_eV": {"r²SCAN": -0.21, "HSE06": -0.01, "DD-PBE0": 0.06, "HISS": 0.31, "HSE06, relaxed": -0.04}, "barrier_eV": {"r²SCAN": 0.78, "HSE06": 0.93, "DD-PBE0": 0.98, "HISS": 1.2, "HSE06, relaxed": 0.92}, "barrier's_range_across_methods": {"eV": 0.42, "percent_of_their_mean": 44}, "zero-point_change_eV": -0.11, "other_saddles_that_slow_it": [{"over_r²SCAN's_highest_eV": {"r²SCAN": -0.14, "HSE06": -0.17, "DD-PBE0": -0.18, "HISS": -0.21}, "imaginary_wavenumber_cm⁻¹": 72, "zero-point_change_eV": -0.09, "prefactor_THz": {"100 °C": 200.0, "250 °C": 150.0, "400 °C": 130.0}}], "rates": {"100 °C": {"prefactor_THz": 2800.0, "log10_of_the_rate_per_second": {"r²SCAN": 4.8, "HSE06": 2.8, "DD-PBE0": 2.1, "HISS": -0.8, "HSE06, relaxed": 2.9}, "range_in_decades": 5.6}, "250 °C": {"prefactor_THz": 2000.0, "log10_of_the_rate_per_second": {"r²SCAN": 7.6, "HSE06": 6.2, "DD-PBE0": 5.7, "HISS": 3.7, "HSE06, relaxed": 6.3}, "range_in_decades": 3.9}, "400 °C": {"prefactor_THz": 1700.0, "log10_of_the_rate_per_second": {"r²SCAN": 9.0, "HSE06": 8.0, "DD-PBE0": 7.7, "HISS": 6.1, "HSE06, relaxed": 8.1}, "range_in_decades": 2.9}}, "notes": ["Its prefactor is unusually large, as the modes are much softer at the saddle. The harmonic rate may be too high.", "Its rates count the other saddle given too, while the barrier and the prefactor beside them are those of r²SCAN's highest alone. A height over it is from single points at both saddles, as the search left them, with spin tested only at a narrow gap. Relaxed HSE06 takes HSE06's."]}], "barriers_of_the_other_hops_that_were_found,_in_r²SCAN_at_the_lower_cutoff_eV": [0.79, 0.86, 1.0, 1.06], "notes": ["While its hops were searched, it settled 0.20 eV under the first search's lowest form, in r²SCAN, and they start from there.", "r²SCAN's search also met a minimum 0.72 eV under the start, with the defect 4.3 Å away and 5 of the atoms moved by over 0.5 Å."]}, {"charge": "0", "start": {"it_is": "a peroxide ion", "bonds": ["O–O at 1.482 Å"], "its_anions": [{"atom": "O", "its_metals_(and_how_many_O_each_has)": "Ga at 1.87 Å (4 O), Zn at 2.22 Å (4 O)", "Bader_charge_e": -0.73}, {"atom": "O", "its_metals_(and_how_many_O_each_has)": "Zn at 1.96 Å (4 O), In at 2.15 Å (5 O)", "Bader_charge_e": -0.69}]}, "other_charges'_lowest_forms,_with_electrons_at_the_conduction_edge": {"−1": {"away_Å": 1.6, "over_this_start,_with_that_move_but_no_barrier_eV": {"r²SCAN": -0.76, "HSE06": -0.83, "DD-PBE0": -1.3, "HISS": -1.32, "HSE06, relaxed": -0.85}}, "−2": {"away_Å": 1.8, "over_this_start,_with_that_move_but_no_barrier_eV": {"r²SCAN": -1.9, "HSE06": -2.35, "DD-PBE0": -3.26, "HISS": -3.23, "HSE06, relaxed": -2.39}}}, "search": "36 relaxations at neighbouring places, 20 NEBs and 24 saddles, some of which may be the same", "hops": [{"hop": "the O–O bond passes to another pair of O", "saddles_on_the_way": 1, "film's_change": {"furthest_move": "O by 1.33 Å", "move_over_0.5_Å": "1 O", "bonds_broken": "1 Zn–O", "bonds_made": "1 Zn–O"}, "saddle": {"its_unstable_mode_moves_most": "O", "bonds": ["O–O at 1.757 Å"], "its_anions": [{"atom": "O", "its_metals_(and_how_many_O_each_has)": "Ga at 1.87 Å (4 O), Zn at 2.01 Å (4 O), In at 2.22 Å (6 O)", "Bader_charge_e": -0.96}, {"atom": "O", "its_metals_(and_how_many_O_each_has)": "Zn at 2.04 Å (6 O), In at 2.14 Å (5 O)", "Bader_charge_e": -0.67}], "moving_O's_metals": "Zn at 2.04 Å (6 O), In at 2.14 Å (5 O)", "atoms_within_3.5_Å_of_the_moving_O_xyz": "O 0.00 0.00 0.00; O 0.12 0.50 1.68; Zn -1.85 -0.79 -0.37; O -0.51 -1.02 -1.79; In 0.70 1.75 -1.02; Ga 0.10 -1.32 2.15; O -0.87 -2.35 0.97; O -0.47 3.02 0.08; Ga 0.79 -0.51 -2.93; O -2.90 0.31 1.00; In -1.64 1.83 1.89; O 2.33 2.11 0.32; Zn 1.72 1.63 2.13; O 1.96 0.82 -2.40; O 3.21 -0.77 -0.27; Zn 0.32 -3.48 -0.04; O -0.61 2.16 -2.69", "imaginary_wavenumber_cm⁻¹": 266}, "end": {"it_is": "a peroxide ion", "bonds": ["O–O at 1.497 Å"], "its_anions": [{"atom": "O", "its_metals_(and_how_many_O_each_has)": "Ga at 1.92 Å (4 O), Zn at 2.08 Å (4 O), In at 2.34 Å (6 O)", "Bader_charge_e": -0.78}, {"atom": "O", "its_metals_(and_how_many_O_each_has)": "Zn at 2.04 Å (5 O), In at 2.20 Å (6 O)", "Bader_charge_e": -0.66}]}, "end_over_the_start_eV": {"r²SCAN": 0.66, "HSE06": 0.72, "DD-PBE0": 0.74, "HISS": 0.81, "HSE06, relaxed": 0.72}, "barrier_eV": {"r²SCAN": 1.06, "HSE06": 1.46, "DD-PBE0": 1.57, "HISS": 1.9, "HSE06, relaxed": 1.46}, "barrier's_range_across_methods": {"eV": 0.84, "percent_of_their_mean": 56}, "zero-point_change_eV": -0.08, "rates": {"100 °C": {"prefactor_THz": 140.0, "log10_of_the_rate_per_second": {"r²SCAN": -0.2, "HSE06": -5.5, "DD-PBE0": -7.0, "HISS": -11.5, "HSE06, relaxed": -5.6}, "range_in_decades": 11.3}, "250 °C": {"prefactor_THz": 99.0, "log10_of_the_rate_per_second": {"r²SCAN": 3.8, "HSE06": -0.1, "DD-PBE0": -1.1, "HISS": -4.3, "HSE06, relaxed": -0.1}, "range_in_decades": 8.1}, "400 °C": {"prefactor_THz": 85.0, "log10_of_the_rate_per_second": {"r²SCAN": 6.0, "HSE06": 3.0, "DD-PBE0": 2.2, "HISS": -0.3, "HSE06, relaxed": 3.0}, "range_in_decades": 6.3}}}], "barriers_of_the_other_hops_that_were_found,_in_r²SCAN_at_the_lower_cutoff_eV": [1.09, 1.28, 1.87, 1.9, 2.4, 3.04], "notes": ["In r²SCAN, HSE06, DD-PBE0, HISS and relaxed HSE06, another charge's lowest form lies under the top of every hop that was found, so it may sooner change its charge in a film that has free electrons. Doing so in place may take more."]}], "note_on_the_runs": "A run of rough relaxations has up to four, with the time of all and the steps of the longest.", "run_times": ["rough r²SCAN relaxations of a search, in our DFT code, 21 runs (172 atoms): 461 to 1,814 s each on 4 vCPUs (AMD EPYC, Intel Xeon).", "rough r²SCAN bands, with their saddles and descents, in our DFT code, 42 runs (172 atoms): 234 to 6,095 s each on 4 vCPUs (AMD EPYC, Intel Xeon).", "r²SCAN saddle search and single point, in our DFT code, 3 runs (172 atoms): 448 to 712 s each on 8 vCPUs (Intel Xeon).", "single points in HSE06, DD-PBE0, HISS, with the search for lower states, in our DFT code, 2 runs (172 atoms): 680 to 1,956 s each on 16 vCPUs (AMD EPYC).", "HSE06 saddle search and single point, in our DFT code, 2 runs (172 atoms): 788 to 934 s each on 16 vCPUs (AMD EPYC, Intel Xeon).", "r²SCAN relaxation and single point, in our DFT code, 3 runs (172 atoms): 398 to 603 s each on 8 vCPUs (Intel Xeon).", "single points in HSE06, DD-PBE0, HISS, with the search for lower states, in our DFT code, 4 runs (172 atoms): 42 to 74 s each on one H100.", "HSE06 relaxation and single point, in our DFT code, 2 runs (172 atoms): 522 to 956 s each on 16 vCPUs (AMD EPYC).", "the whole cell's rough r²SCAN force constants, by finite differences, in our DFT code (172 atoms): 12,392 s on 4 vCPUs (AMD EPYC).", "the whole cell's rough r²SCAN force constants, by finite differences, in our DFT code, 5 runs (172 atoms): 180 to 213 s each on one H100.", "HSE06 saddle search and single point, in our DFT code (172 atoms): 28 s on one H100.", "HSE06 relaxation and single point, in our DFT code (172 atoms): 32 s on one H100.", "single points in r²SCAN, HSE06, DD-PBE0, HISS, with the search for lower states, in our DFT code, 2 runs (172 atoms): 44 to 69 s each on one H100."]}